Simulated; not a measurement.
{"property": "segregation of a dopant, solute or vacancy to a planar fault", "host": "ZnTe", "host_structure": "zinc-blende", "fault": "coherent twin boundary on (1 1 1)", "guest": "Sc on a site of Zn, at a charge of +1", "series": ["Guests on sites of Zn at the coherent twin boundary on (1 1 1) in zinc-blende ZnTe"], "definition": "A segregation energy is that of the cell with the guest at a site, less that with it at the reference, 8.4 Å from the fault's middle. A negative one means that the fault binds the guest. The twin is a rotated one, which keeps the crystal's polarity. The cell has a uniform background of opposite charge, and no free carriers. The record is for this charge alone, which needn't be the stable one. The fault is polar: in r²SCAN an electron's potential energy steps by −0.009 eV across it, as the height rises towards the cation face. So a positive guest lies 0.009 eV higher anywhere above the fault, until free carriers screen the step. Its energies are shifted to count from the crystal on the other side, with the repeated cell's own field taken out. Every method takes r²SCAN's step, so they agree more than they otherwise would.", "method": "r²SCAN, with plane waves and PAW, in a fixed periodic cell of 240 sites, in which the faults lie 18 Å apart and the guest 15.0 Å from its images. The learned potential PET-MAD, which knows no charge, relaxed 20 starts, with the guest or its neighbours pushed off each site. r²SCAN relaxed every atom, from each ideal site, shaken and without symmetry. The plane waves faded out smoothly about a cutoff of 360 eV, with Gaussian smearing of 0.01 eV, and energies are taken to zero width. The k-mesh was 2×2×1, shifted off Γ. The DFT code's search for lower electronic states ran on each final structure, and included magnetic ones. HSE06 and PBEsol repeated the main sites as single points on r²SCAN's structures, at 300 and 300 eV. The structures were scaled by 0.992 for PBEsol, which brings the pure host to that functional's own volume. There is no spin–orbit coupling, and no vibration or temperature. Neighbours are listed out to 3.23 Å, or to 1.22 times the nearest one's distance if that is more.", "known_errors": "No segregation energy has been checked against a measurement. Wider or longer cells moved ten guests' energies by 0.003 eV (3%) on average, and at most by 0.019. A search with about three times the starts, and harder shakes, changed one of 32 cases drawn at random by over 0.01 eV: an interstitial H, by 0.08. None of those guests had a lone pair.", "segregation_energy_on_the_site_nearest_the_fault's_middle_eV": {"r2SCAN": -0.026, "HSE06": -0.021, "PBEsol": -0.029}, "agreement": "The methods agree on the sign. They span 0.008, or 32% of their mean size.", "lowest_site_near_the_fault": {"height_ang": 2.22, "segregation_energy_eV": {"r2SCAN": -0.03, "HSE06": -0.027, "PBEsol": -0.033}}, "sites": [{"height_ang": -1.33, "segregation_energy_eV": {"r2SCAN": -0.026, "HSE06": -0.021, "PBEsol": -0.029}, "r2SCAN": {"without_the_guest": {"stacking": "hexagonal", "neighbours_ang": "3 Te at 2.649, 1 Te at 2.657", "bader_charge_e": 0.61}, "neighbours_ang": "4 Te at 2.784", "move_off_the_site_ang": 0.01, "bader_charge_e": 1.68, "gap_on_a_mesh_that_misses_the_band_edges_eV": 1.52}}, {"height_ang": 2.22, "segregation_energy_eV": {"r2SCAN": -0.03, "HSE06": -0.027, "PBEsol": -0.033}, "r2SCAN": {"without_the_guest": {"stacking": "cubic", "neighbours_ang": "4 Te at 2.648", "bader_charge_e": 0.61}, "neighbours_ang": "3 Te at 2.784, 1 Te at 2.794", "move_off_the_site_ang": 0.06, "bader_charge_e": 1.68, "gap_on_a_mesh_that_misses_the_band_edges_eV": 1.48}}, {"height_ang": -4.86, "segregation_energy_eV": {"r2SCAN": -0.003}, "r2SCAN": {"without_the_guest": {"stacking": "cubic", "neighbours_ang": "4 Te at 2.648", "bader_charge_e": 0.61}, "neighbours_ang": "1 Te at 2.779, 3 Te at 2.784", "move_off_the_site_ang": 0.01, "bader_charge_e": 1.68, "gap_on_a_mesh_that_misses_the_band_edges_eV": 1.5}}, {"height_ang": 5.74, "segregation_energy_eV": {"r2SCAN": 0.01}, "r2SCAN": {"without_the_guest": {"stacking": "cubic", "neighbours_ang": "4 Te at 2.648", "bader_charge_e": 0.61}, "neighbours_ang": "4 Te at 2.784", "move_off_the_site_ang": 0.0, "bader_charge_e": 1.68, "gap_on_a_mesh_that_misses_the_band_edges_eV": 1.49}}, {"height_ang": -8.39, "role": "the reference", "stands_at_eV": 0.0, "r2SCAN": {"without_the_guest": {"stacking": "cubic", "neighbours_ang": "4 Te at 2.648", "bader_charge_e": 0.61}, "neighbours_ang": "4 Te at 2.783", "move_off_the_site_ang": 0.01, "bader_charge_e": 1.68, "gap_on_a_mesh_that_misses_the_band_edges_eV": 1.5}}], "clean_fault_r2SCAN": {"energy_mJ_per_m2": 10.8, "expansion_along_the_normal_ang": 0.017, "volume_for_each_site_ang3": 28.6}, "perfect_crystal_r2SCAN": {"space_group": "F-43m (216)", "unstrained_cell_to_which_the_indices_refer": {"a_ang": 6.114, "b_ang": 6.114, "c_ang": 6.114, "alpha": 90.0, "beta": 90.0, "gamma": 90.0}, "bulk_modulus_at_fixed_shape_and_sites_GPa": 50, "unstrained_gap_eV": 1.8}, "structures_r2SCAN": {"about": "The atoms are those nearest the guest, in Å from it, with z along the fault's normal.", "cell_ang": [[12.97, -7.488, 0.0], [0.0, 14.977, 0.0], [0.0, 0.0, 35.335]], "at_a_height_of_-1.33_ang": ["Sc 0.000 0.000 0.000", "Te 0.000 -0.001 2.781", "Te 2.268 1.310 -0.947", "Te -0.001 -2.619 -0.947", "Te -2.269 1.309 -0.946", "Zn 4.396 -0.024 0.014", "Zn 2.218 -3.795 0.014", "Zn 2.178 3.820 0.015", "Zn -2.178 3.820 0.015", "Zn -2.220 -3.797 0.015", "Zn -4.398 -0.025 0.015", "Zn -2.226 1.284 3.589", "Zn 2.226 1.284 3.590", "Zn 0.000 -2.571 3.589", "Zn -2.176 1.256 -3.637", "Zn 2.176 1.257 -3.639", "Zn 0.000 -2.513 -3.639"], "at_the_reference": ["Sc 0.000 0.000 0.000", "Te 0.000 0.001 2.782", "Te 2.270 1.311 -0.936", "Te 0.000 -2.621 -0.936", "Te -2.270 1.312 -0.935", "Zn 4.396 -0.027 0.021", "Zn 2.222 -3.793 0.021", "Zn 2.174 3.822 0.022", "Zn -2.223 -3.793 0.021", "Zn -4.396 -0.027 0.020", "Zn -2.175 3.824 0.021", "Zn -2.225 -1.284 3.583", "Zn 2.225 -1.284 3.583", "Zn 0.000 2.570 3.583", "Zn -2.176 1.257 -3.627", "Zn -0.001 -2.512 -3.629", "Zn 2.176 1.257 -3.629"]}, "run_times": ["r²SCAN relaxation of the perfect crystal, in the DFT code (2 atoms): 9 s on 8 vCPUs (AMD EPYC).", "r²SCAN relaxation of a fault, with single points of it and of the perfect crystal, in the DFT code, 2 runs (20 to 40 atoms): 104 to 826 s each on 16 vCPUs (Intel Xeon).", "a search of a guest's sites and forms on the learned potential PET-MAD (240 atoms): 71 s on 16 vCPUs (Intel Xeon).", "r²SCAN runs of the wide cell without a guest, in the DFT code, 2 runs (240 atoms): 151 to 395 s each on 16 vCPUs (AMD EPYC, Intel Xeon).", "r²SCAN relaxation and single point of a guest at one site, in the DFT code, 5 runs (240 atoms): 882 to 1,107 s each on 16 vCPUs (AMD EPYC, Intel Xeon).", "HSE06 single points on r²SCAN's structures, in the DFT code (240 atoms): 2,134 s on 60 vCPUs (AMD EPYC).", "PBEsol search for the perfect crystal's volume, in the DFT code (2 atoms): 5 s on 8 vCPUs (AMD EPYC).", "PBEsol single points on r²SCAN's structures, in the DFT code, 3 runs (240 atoms): 353 to 477 s each on 16 vCPUs (AMD EPYC, Intel Xeon, Intel Xeon 6975P-C)."]}